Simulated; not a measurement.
{"material": "Fm-3m Co₂MnSn(110) on I-42d AgAlSe₂(101)", "family": "metals on semiconductors and insulators", "design": {"substrate": "AgAlSe2", "film": "Co2MnSn", "fit": 1}, "method": "One abrupt interface between two stoichiometric slabs in vacuum, at 0 K, with the film strained to the substrate. Indices are on the axes of each space group's standard setting. Each crystal was relaxed beforehand in r²SCAN+rVV10 in VASP. The learned potential PET-MAD ranked its faces and endings, and with D3 chose the arrangement, and but for magnetic metals and some other magnets set the film's thinning and inner displacements and each slab's far face, which DFT holds as they are. r²SCAN+rVV10 in our DFT code (PAW, 480 eV, dipole correction) relaxed up to 6 Å on each side of the interface, and the same atoms of each slab alone, for up to three pairs of endings. The values are those of the pair with the highest work of separation less the cost of its two cuts, which is the potential's less what the bare slabs gain in DFT. Band edges are those of the unstrained bulk crystals in HSE06, plus any spin–orbit shift from r²SCAN in VASP, lined up by the atoms' potentials in each slab's middle, and followed to the interface along any field there.", "check_against_measurements": {"summary": "The barriers were compared with published measurements on 249 pairs, whatever face was measured and with a pair's two barriers related by its measured gap, and were 0.45 eV off for electrons and 0.53 for holes (root mean square), with the largest misses on wide gaps. Their differences between two substrates under one metal beat predicting none, though for electrons only narrowly without the gaps of over 5 eV, but those between two metals on one substrate didn't: they were 0.44 eV off against 0.38, though 70% of those measured at 0.2 eV or more had the right sign. The works were compared with those of 62 pairs, mostly from liquid drops on ceramics or glass and then raised by 28% (the median by which the solid metals' calculated surface energies exceed their liquids' measured surface tensions), and were 0.76 J/m² too high on average, most of all on nitrides, SiC and diamond, and their differences were worse than predicting none (1.04 against 0.54 J/m²). The dipole is unchecked. Where two metals' barriers were calculated to differ by 0.65 eV or more, the measured difference was typically a third of that, so a ranking of metals is the calculation's, and may not hold in real contacts. The 25 electron barriers that were calculated at 0.6 eV or less, with 1.5 eV or more for holes, were 0.5 eV too low on average. About a fifth of the library was added after this comparison: most of its magnets, ordered alloys and semimetals, every crystal of over 24 atoms, and those with Pr, Nd or a noble gas. Eleven electron barriers with those metals, seven of them Cr's, were then 0.77 eV off, or 0.43 without Cr on BN, which was 2.2 eV too low. Three more were stopped unfinished.", "properties": {"electron barrier": {"bar": "missed, with an error in a change of substrate of 0.63 eV, against a bar of 0.40 and 1.31 for predicting no change", "least_change_taken_as_resolved": "0.65 eV"}, "hole barrier": {"bar": "missed, with an error in a change of substrate of 0.80 eV, against a bar of 0.40 and 1.71 for predicting no change", "least_change_taken_as_resolved": "0.8 eV"}}, "failed": {"a barrier's change between two metals on one substrate": "an error of 0.44 eV, against a bar of 0.40 and 0.38 for predicting no change", "work of separation": "an error in a change of 1.04 J/m², against a bar of 0.45 and 0.54 for predicting no change"}}, "known_limit": "Against measurements of liquid metals on crystals with a gap, this method's works of separation did worse than predicting no change. They are those of ideal, clean faces, and can be many times the measured ones, above all on diamond, SiC and nitrides. Our DFT code often warns that a k-mesh, which is shifted off Γ, lacks the crystal's symmetry. For 107 bulk crystals with that warning, the HSE06 gaps were within 0.1 eV of VASP's. Its effect on the slabs is untested.", "warnings": ["r²SCAN often makes a magnetic metal's moments too large, as it may Co₂MnSn's.", "Nothing tests how far the two crystals would react in time, or whether this interface could be grown. Other faces, endings or oxygen contents can give very different values."], "caution": "Some of these results are doubtful; see the notes after them.", "substrate": {"formula": "AgAlSe2", "space_group": "I-42d", "lattice_lengths_A": [5.976, 5.976, 10.875], "face": "(101)", "cells_in_the_ending": 1, "outer_planes_before_relaxing": "Ag, Se at 0.7 Å, Ag at 1.3 Å, Se at 2.2 Å", "on_the_relaxed_bare_face": "each element's outermost atom lies at a depth of 0.0 Å for Se, 0.6 Å for Ag and 2.1 Å for Al", "hse06_gap_eV": 2.31, "r2scan_rvv10_gap_without_spin_orbit_coupling_eV": 1.78, "spin_orbit_coupling_included": true, "bare_ionisation_energy_eV": 6.17, "bare_electron_affinity_eV": 3.85}, "film": {"formula": "Co2MnSn", "space_group": "Fm-3m", "lattice_lengths_A": [5.935, 5.935, 5.935], "face": "(110)", "cells_in_the_ending": 1, "outer_planes_before_relaxing": "Co₂MnSn, Co₂MnSn at 2.1 Å", "on_the_relaxed_bare_face": "each element's outermost atom lies at a depth of 0.0 Å for Sn, 0.1 Å for Co and 0.2 Å for Mn", "note": "The lattice lengths are the unstrained crystal's, and the bare levels the strained film's.", "bare_work_function_eV": 4.56}, "fit": "3 cells of Co₂MnSn(110) on 2 of AgAlSe₂(101), with [001] along [010], in 74.2 Å² and 136 atoms; the film is strained by +0.7% and −1.4% in the plane and +0.4% along its normal", "values": {"electron_barrier_eV": 0.82, "hole_barrier_eV": 1.49, "work_of_separation_J_per_m2": 1.3, "shortest_distance_across_A": 2.35, "interface_dipole_eV": -0.11}, "standard_errors": {}, "definitions": {"electron_barrier_eV": "The substrate's conduction edge less the Fermi level.", "hole_barrier_eV": "The Fermi level less the substrate's valence edge.", "work_of_separation_J_per_m2": "The energy to part the interface into two relaxed slabs, with the film still strained.", "shortest_distance_across_A": "The shortest distance between an atom of the substrate and one of the film.", "interface_dipole_eV": "How far joining raises the film's levels against the substrate's, from where a common vacuum level puts them."}, "search": ["the learned potential PET-MAD, with D3's dispersion, relaxed 32 placings of 2 pairs of endings, and has a work of separation of 1.36 J/m² for this one", "AgAlSe₂ ends, before relaxing and in one cell of its face, in Ag, Se at 0.7 Å, Ag at 1.3 Å, Se at 2.2 Å", "Co₂MnSn ends, before relaxing and in one cell of its face, in Co₂MnSn, Co₂MnSn at 2.1 Å", "the potential has no spin, and was given Ni in place of Co and Cr in place of Mn", "in the search, magnetic Co₂MnSn kept its bulk's structure throughout"], "other_endings": ["in the same DFT with AgAlSe₂ ending in Se, Al at 0.5 Å, Se at 1.1 Å, Al at 1.8 Å, which ranks 0.23 J/m² behind: electron barrier 0.68 eV, hole barrier 1.64 eV, dipole −0.20 eV and work of separation 1.07 J/m², with a bare ionisation energy of 6.39 eV for AgAlSe₂ and Co–Al nearest across (its joined cell's furthest atom, of Se, moved 0.58 Å)"], "bonding": "shortest distance across 2.35 Å (Co–Se, the film's atom first); contacts within 1.17 times their covalent radii and 0.7 Å of both atoms' shortest: Co–Se 2.7 per nm² at 2.35–2.55 Å, Mn–Se 2.7 per nm² at 2.61–2.77 Å, Co–Ag 9.4 per nm² at 2.63–2.96 Å, Mn–Ag 4.0 per nm² at 2.70–2.96 Å, Sn–Ag 5.4 per nm² at 2.82–3.26 Å", "magnetism": ["bulk Co₂MnSn is ferromagnetic, with 1.0 µB on Co and 3.4 µB on Mn and 5.2 µB for each formula unit, which came lowest from 10 collinear starts in VASP's r²SCAN before it was relaxed, by 96 meV for each magnetic atom; longer and non-collinear orders weren't tried, and the real crystal's may differ", "in our DFT code's spheres, which differ from VASP's, its magnetic atoms nearest the interface have 1.3 to 1.6 µB on Co and 3.5 to 3.7 µB on Mn, against 1.6 µB on Co and 3.6 µB on Mn at the bare face; inside the slab they have 1.1 µB on Co and 3.4 µB on Mn", "with spins started as in the bulk, the joined cell has 103.8 µB, and its parts 105.1"], "moments_of_the_structures_atoms_bohr_magnetons": [0.0, 0.0, 0.0, -0.0, 0.0, -0.0, -0.0, 0.0, -0.0, -0.0, 0.0, 0.0, -0.0, 0.0, -0.0, -0.0, 0.0, 0.0, -0.0, -0.0, -0.0, -0.0, -0.0, -0.0, -0.0, -0.0, -0.0, 0.0, -0.0, 0.02, 0.02, 0.01, -0.0, -0.0, 0.0, 0.0, -0.0, 0.0, 0.0, -0.0, -0.0, 0.0, -0.0, 0.0, -0.0, -0.0, -0.0, -0.0, -0.0, 0.0, -0.0, 0.0, -0.0, -0.0, 0.0, 0.0, 0.0, 0.0, 0.0, 0.01, 0.01, -0.0, -0.01, 0.01, 1.58, 1.58, 3.74, -0.06, 1.13, 1.14, 3.39, -0.05, 1.08, 1.09, 3.36, -0.05, 1.06, 1.07, 3.38, -0.05, 1.16, 1.15, 3.32, -0.05, 1.44, 1.33, 3.67, -0.06, 1.58, 1.58, 3.74, -0.06, 1.13, 1.15, 3.39, -0.05, 1.08, 1.09, 3.36, -0.05, 1.11, 1.06, 3.35, -0.05, 1.11, 1.16, 3.46, -0.05, 1.52, 1.61, 3.65, -0.05, 1.58, 1.59, 3.74, -0.06, 1.14, 1.14, 3.39, -0.05, 1.1, 1.07, 3.37, -0.05, 1.05, 1.09, 3.37, -0.05, 1.19, 1.24, 3.39, -0.05, 1.5, 1.36, 3.48, -0.04], "structure": {"cell_A": [[5.976, 0.0, 0.0], [0.0, 12.409, 0.0], [0.0, 0.0, 46.08]], "symbols": "Se Al Se Al Se Ag Se Ag Se Al Se Al Se Ag Se Ag Se Al Se Al Se Ag Se Ag Se Al Se Al Se Ag Se Ag Se Al Se Al Se Ag Se Ag Se Al Se Al Se Ag Se Ag Se Al Se Al Se Ag Se Ag Se Al Se Al Se Ag Se Ag Co Co Mn Sn Co Co Mn Sn Co Co Mn Sn Co Co Mn Sn Co Co Mn Sn Co Co Mn Sn Co Co Mn Sn Co Co Mn Sn Co Co Mn Sn Co Co Mn Sn Co Co Mn Sn Co Co Mn Sn Co Co Mn Sn Co Co Mn Sn Co Co Mn Sn Co Co Mn Sn Co Co Mn Sn Co Co Mn Sn", "substrate_atoms": 64, "positions_from_the_learned_potential_A": [[1.58, 0.53, 7.03], [2.62, 2.25, 8.14], [1.66, 4.37, 7.86], [3.02, 6.14, 8.69], [4.63, 1.89, 9.28], [0.17, 3.98, 9.99], [4.26, 5.69, 10.71], [3.0, 1.4, 11.3], [1.49, 3.41, 12.2], [2.99, 5.21, 12.67], [4.7, 0.92, 13.32], [0.0, 2.83, 13.98], [4.48, 4.64, 14.44], [2.99, 0.45, 15.28], [1.28, 2.36, 15.94], [2.99, 4.27, 16.59], [4.48, 0.08, 17.44], [0.0, 1.89, 17.9], [4.7, 3.8, 18.56], [0.0, 5.71, 19.21], [1.49, 1.31, 19.68], [2.99, 3.33, 20.52], [1.28, 5.24, 21.18], [0.09, 0.89, 21.88], [4.51, 2.87, 22.67], [0.02, 4.68, 23.1], [1.76, 0.5, 23.94], [3.23, 2.32, 24.63], [1.58, 4.1, 24.83], [0.77, 12.1, 26.21], [4.91, 1.85, 26.45], [5.63, 5.12, 26.43], [4.57, 6.73, 7.03], [5.6, 8.46, 8.14], [4.64, 10.57, 7.86], [0.03, 12.35, 8.69], [1.64, 8.09, 9.28], [3.16, 10.18, 9.99], [1.27, 11.9, 10.71], [0.01, 7.61, 11.3], [4.48, 9.61, 12.2], [0.0, 11.42, 12.67], [1.71, 7.12, 13.32], [2.99, 9.04, 13.98], [1.49, 10.84, 14.44], [0.0, 6.65, 15.28], [4.26, 8.56, 15.94], [5.98, 10.47, 16.59], [1.49, 6.29, 17.44], [2.99, 8.09, 17.9], [1.71, 10.0, 18.56], [2.99, 11.91, 19.21], [4.48, 7.52, 19.68], [0.0, 9.53, 20.52], [4.26, 11.44, 21.18], [3.02, 7.11, 21.82], [1.5, 9.11, 22.68], [2.94, 11.01, 23.1], [4.58, 6.5, 23.88], [5.73, 8.59, 24.23], [4.56, 10.58, 24.78], [2.93, 5.93, 26.15], [0.55, 8.09, 26.42], [2.69, 9.64, 26.28], [4.09, 3.15, 39.05], [1.11, 3.15, 39.05], [2.6, 5.22, 39.05], [5.59, 5.22, 39.05], [1.11, 5.22, 36.94], [4.09, 5.22, 36.94], [5.59, 3.15, 36.94], [2.6, 3.15, 36.94], [4.09, 3.15, 34.83], [1.11, 3.15, 34.83], [2.6, 5.22, 34.83], [5.59, 5.22, 34.83], [1.11, 5.22, 32.73], [4.09, 5.22, 32.73], [5.59, 3.15, 32.73], [2.6, 3.15, 32.73], [4.09, 3.15, 30.62], [1.11, 3.15, 30.62], [2.6, 5.22, 30.62], [5.59, 5.22, 30.62], [1.11, 5.22, 28.51], [4.09, 5.22, 28.51], [5.59, 3.15, 28.51], [2.6, 3.15, 28.51], [4.09, 7.29, 39.05], [1.11, 7.29, 39.05], [2.6, 9.36, 39.05], [5.59, 9.36, 39.05], [1.11, 9.36, 36.94], [4.09, 9.36, 36.94], [5.59, 7.29, 36.94], [2.6, 7.29, 36.94], [4.09, 7.29, 34.83], [1.11, 7.29, 34.83], [2.6, 9.36, 34.83], [5.59, 9.36, 34.83], [1.11, 9.36, 32.73], [4.09, 9.36, 32.73], [5.59, 7.29, 32.73], [2.6, 7.29, 32.73], [4.09, 7.29, 30.62], [1.11, 7.29, 30.62], [2.6, 9.36, 30.62], [5.59, 9.36, 30.62], [1.11, 9.36, 28.51], [4.09, 9.36, 28.51], [5.59, 7.29, 28.51], [2.6, 7.29, 28.51], [4.09, 11.42, 39.05], [1.11, 11.42, 39.05], [2.6, 1.08, 39.05], [5.59, 1.08, 39.05], [1.11, 1.08, 36.94], [4.09, 1.08, 36.94], [5.59, 11.42, 36.94], [2.6, 11.42, 36.94], [4.09, 11.42, 34.83], [1.11, 11.42, 34.83], [2.6, 1.08, 34.83], [5.59, 1.08, 34.83], [1.11, 1.08, 32.73], [4.09, 1.08, 32.73], [5.59, 11.42, 32.73], [2.6, 11.42, 32.73], [4.09, 11.42, 30.62], [1.11, 11.42, 30.62], [2.6, 1.08, 30.62], [5.59, 1.08, 30.62], [1.11, 1.08, 28.51], [4.09, 1.08, 28.51], [5.59, 11.42, 28.51], [2.6, 11.42, 28.51]], "relaxed_positions_A": [[1.58, 0.53, 7.03], [2.62, 2.25, 8.14], [1.66, 4.37, 7.86], [3.02, 6.14, 8.69], [4.63, 1.89, 9.28], [0.17, 3.98, 9.99], [4.26, 5.69, 10.71], [3.0, 1.4, 11.3], [1.49, 3.41, 12.2], [2.99, 5.21, 12.67], [4.7, 0.92, 13.32], [0.0, 2.83, 13.98], [4.48, 4.64, 14.44], [2.99, 0.45, 15.28], [1.28, 2.36, 15.94], [2.99, 4.27, 16.59], [4.48, 0.08, 17.44], [0.0, 1.89, 17.9], [4.7, 3.8, 18.56], [0.0, 5.71, 19.21], [1.49, 1.31, 19.68], [2.99, 3.33, 20.52], [1.28, 5.24, 21.18], [0.14, 0.86, 21.92], [4.51, 2.84, 22.64], [0.03, 4.64, 23.12], [1.74, 0.4, 24.0], [3.2, 2.27, 24.58], [1.61, 4.11, 24.85], [0.7, 11.95, 26.35], [4.85, 1.84, 26.34], [5.64, 5.1, 26.57], [4.57, 6.73, 7.03], [5.6, 8.46, 8.14], [4.64, 10.57, 7.86], [0.03, 12.35, 8.69], [1.64, 8.09, 9.28], [3.16, 10.18, 9.99], [1.27, 11.9, 10.71], [0.01, 7.61, 11.3], [4.48, 9.61, 12.2], [0.0, 11.42, 12.67], [1.71, 7.12, 13.32], [2.99, 9.04, 13.98], [1.49, 10.84, 14.44], [0.0, 6.65, 15.28], [4.26, 8.56, 15.94], [5.98, 10.47, 16.59], [1.49, 6.29, 17.44], [2.99, 8.09, 17.9], [1.71, 10.0, 18.56], [2.99, 11.91, 19.21], [4.48, 7.52, 19.68], [0.0, 9.53, 20.52], [4.26, 11.44, 21.18], [3.06, 7.06, 21.84], [1.52, 9.08, 22.64], [2.95, 10.96, 23.11], [4.6, 6.46, 23.89], [5.82, 8.5, 24.25], [4.6, 10.47, 24.77], [2.93, 5.97, 26.27], [0.78, 7.94, 26.35], [2.78, 9.69, 26.39], [4.15, 3.18, 39.12], [1.16, 3.18, 39.12], [2.66, 5.25, 39.12], [5.64, 5.25, 39.12], [1.16, 5.25, 37.01], [4.15, 5.25, 37.01], [5.64, 3.18, 37.01], [2.66, 3.18, 37.01], [4.15, 3.18, 34.9], [1.16, 3.18, 34.9], [2.66, 5.25, 34.9], [5.64, 5.25, 34.9], [1.15, 5.25, 32.81], [4.16, 5.26, 32.81], [5.64, 3.18, 32.81], [2.65, 3.19, 32.8], [4.11, 3.19, 30.67], [1.17, 3.19, 30.7], [2.66, 5.25, 30.75], [5.64, 5.23, 30.69], [1.31, 5.26, 28.64], [4.03, 5.24, 28.64], [5.64, 3.22, 28.61], [2.61, 3.11, 28.56], [4.15, 7.32, 39.12], [1.16, 7.32, 39.12], [2.66, 9.38, 39.12], [5.64, 9.38, 39.12], [1.16, 9.38, 37.01], [4.15, 9.38, 37.01], [5.64, 7.32, 37.01], [2.66, 7.32, 37.01], [4.15, 7.32, 34.9], [1.16, 7.32, 34.9], [2.66, 9.38, 34.9], [5.64, 9.38, 34.9], [1.16, 9.39, 32.81], [4.16, 9.39, 32.79], [5.66, 7.32, 32.82], [2.66, 7.32, 32.81], [4.2, 7.32, 30.75], [1.17, 7.31, 30.69], [2.66, 9.41, 30.69], [5.68, 9.39, 30.71], [1.06, 9.41, 28.42], [4.26, 9.43, 28.56], [5.65, 7.25, 28.61], [2.74, 7.39, 28.7], [4.15, 11.45, 39.12], [1.16, 11.45, 39.12], [2.66, 1.11, 39.12], [5.64, 1.11, 39.12], [1.16, 1.11, 37.01], [4.15, 1.11, 37.01], [5.64, 11.45, 37.01], [2.66, 11.45, 37.01], [4.15, 11.45, 34.9], [1.16, 11.45, 34.9], [2.66, 1.11, 34.9], [5.64, 1.11, 34.9], [1.16, 1.12, 32.8], [4.15, 1.12, 32.81], [5.64, 11.46, 32.81], [2.66, 11.46, 32.82], [4.12, 11.46, 30.71], [1.19, 11.47, 30.71], [2.65, 1.12, 30.68], [5.62, 1.14, 30.72], [1.07, 1.08, 28.56], [4.21, 1.12, 28.48], [5.62, 11.47, 28.78], [2.64, 11.49, 28.56]], "largest_force_eV_per_A": 0.058}, "notes_on_the_results": {"warnings": ["The joined cell has rearranged, moving an atom of Ag in AgAlSe₂ by 1.4 Å, and another search could end elsewhere."]}, "run_times": ["structure search with the learned potential PET-MAD and D3 (136 atoms): 353 s on 16 vCPUs (AMD EPYC).", "r²SCAN+rVV10 potentials and edges of a bulk crystal in our DFT code (8 atoms): 6 s on 16 vCPUs (AMD EPYC).", "HSE06 band edges of a bulk crystal in our DFT code (8 atoms): 9 s on 16 vCPUs (AMD EPYC).", "r²SCAN+rVV10 relaxation of a slab in our DFT code, 5 runs (64 to 136 atoms): 62 to 4,328 s each on 16 vCPUs (AMD EPYC, Intel Xeon).", "r²SCAN+rVV10 single point of a slab in our DFT code, 2 runs (136 atoms): 537 to 957 s each on 60 vCPUs (AMD EPYC, Intel Xeon).", "r²SCAN+rVV10 single point of a slab in our DFT code, 3 runs (64 to 72 atoms): 100 to 225 s each on 16 vCPUs (Intel Xeon).", "r²SCAN+rVV10 relaxation of a slab in our DFT code (136 atoms): 3,071 s on 60 vCPUs (AMD EPYC).", "r²SCAN+rVV10 relaxation of a slab in our DFT code, with no result as it stopped with an error, 2 runs: 2,585 to 2,676 s each on 16 vCPUs (Intel Xeon)."]}